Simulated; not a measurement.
{"formula": "Ac3AlVS7", "space_group": "P6_3", "property": "orbital make-up of the electronic states", "method": {"name": "r²SCAN, with Löwdin's projections of the states", "program": "our DFT code", "known_error": "In our tests on 61 crystals, our DFT code and VASP agreed within 0.05 eV on a centre and 1 point on a share nine times in ten, but another choice of orbitals often changes a share by 10 to 60% of itself, and typically moves a centre by 0.1 eV, or by 0.3 for an early metal's d and 0.7 for a metal's p."}, "notes": ["Our DFT code projects the states on free atoms' orbitals, made orthogonal by Löwdin's method, and our own script averages over energy, so counts and shares are approximate.", "A shell's centre is the mean energy of the middle 80% of its filled states, over all its element's atoms, and its marks are the means around their 10% and 90% points. Its count includes its share of the bonds, so a formally empty shell has one too.", "Energies are from the valence-band top, and states are counted down to −12 eV, or −17 for Al 3p, Ac 6d, V 3d and S 3p. A shell may have gaps between its marks, so its centre is a mean and needn't be a level. Weight in a distant band can pull a mark far out, and the centre too.", "The shares of the highest filled and the lowest empty state are means over any states that are degenerate with them. Those within 0.3 eV can differ, since a flatter band nearby can outweigh that state.", "The rest of the states lies in shells that aren't named, such as most elements' outer s, or in no orbital, as between the atoms. Most metals' empty p shells aren't projected on, so their neighbours' counts and shares take in part of that weight.", "The d shell of Ac is wide enough to take in part of the neighbours' states, so its weight in the filled states can be too high.", "The f shell of Ac is empty in the free atom, so its count is mixed in from other states, and its weight in the filled states depends much on the projection.", "r²SCAN puts the empty f levels of Ac too low, so their share of the lowest empty states can be too high.", "The values leave out spin–orbit coupling.", "The remaining notes are on the crystal's structure and ground state.", "r²SCAN can choose the wrong magnetic order, or give one to a crystal that really has none."], "caution": "The crystal's structure or ground state is in some doubt; see the notes after the results.", "values": {"filled_shells": {"Al 3p": {"electrons_per_atom": 1.6, "centre_eV": null, "lower_mark_eV": null, "upper_mark_eV": -3.1}, "Ac 6d": {"electrons_per_atom": 1.7, "centre_eV": null, "lower_mark_eV": null, "upper_mark_eV": -2.2}, "Ac 5f": {"electrons_per_atom": 0.4, "centre_eV": -2.86, "lower_mark_eV": -4.7, "upper_mark_eV": -1.6}, "V 3d": {"electrons_per_atom": 3.8, "centre_eV": -1.13, "lower_mark_eV": -4.1, "upper_mark_eV": -0.1}, "S 3p": {"electrons_per_atom": 4.7, "centre_eV": -3.07, "lower_mark_eV": -4.8, "upper_mark_eV": -1.8}}, "shares_within_0.3_eV_of_the_valence_band_top_percent": {"V 3d": 79, "S 3p": 14, "Ac 6d": 4, "Ac 5f": 2, "the rest": 2}, "shares_within_0.3_eV_of_the_conduction_band_bottom_percent": {"Ac 6d": 57, "V 3d": 24, "S 3p": 4, "Ac 5f": 4, "Al 3p": 1, "the rest": 9}, "shares_of_the_highest_filled_state_percent": {"V 3d": 77, "S 3p": 17, "Ac 6d": 3, "Ac 5f": 1, "the rest": 2}, "shares_of_the_lowest_empty_state_percent": {"Ac 6d": 76, "Ac 5f": 6, "S 3p": 4, "Al 3p": 2, "V 3d": 1, "the rest": 12}}, "structure": {"cell": {"a": 10.619, "c": 6.048}, "sites": [["Al", "2b", "1/3", "2/3", 0], ["Ac", "6c", 0.132, 0.3728, 0.5781], ["V", "2a", 0, 0, 0.3552], ["S", "2b", "1/3", "2/3", 0.3654], ["S", "6c", 0.079, 0.2228, 0.1068], ["S", "6c", 0.1097, 0.5903, 0.8608]], "relaxed_in": "r²SCAN", "starting_structure": "a guess, made by putting other elements into another crystal's structure, and relaxing or resizing it with learned potentials"}, "ground_state": {"method": "r²SCAN", "program": "our DFT code", "energy_above_hull_meV_per_atom": 0, "magnetic_order": "antiferromagnetic"}, "notes_on_the_results": {"notes": ["Part of Al 3p lies far down, among the s bands, which pull its lower mark down to −14.0 eV, and can pull its centre too, which comes out at −7.20 eV, so neither is given as a value.", "Part of Ac 6d lies far down, among the s bands, which pull its lower mark down to −13.0 eV, and can pull its centre too, which comes out at −4.99 eV, so neither is given as a value.", "The remaining notes are on the crystal's structure and ground state.", "Without a U, the gap in r²SCAN of a compound with moments on an open d shell can be several times too narrow."]}, "run_times": {"this_property": ["Our DFT code, r²SCAN single point with density of states (24 atoms, 36 k-points, 324-point k-mesh for the density of states, spin-polarised): 7.6 min on 16 vCPUs (Intel Xeon)."]}}